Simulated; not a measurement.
{"property": "how strain changes a point defect's energies", "host": "wurtzite GaN", "formula": "GaN", "defect": "Ca on a site of Ga paired with Zn on a site of Ga", "symbol": "Ca_Ga–Zn_Ga", "method": "Plane-wave PAW DFT, in a supercell of 300 sites with one k-point at Γ, Gaussian smearing of 0.01 eV and no symmetry, at 0 K and without vibrations, dispersion or spin–orbit coupling. Each charge starts from its own lowest site, structure and spin, which a search of many sites, rebonded shapes and random moves had found in r²SCAN and HSE06, without strain and with an older build. HSE06 relaxed the atoms to 0.005 eV/Å without strain, and to 0.01 at each strain of the series. DD-r²SCAN and r²SCAN each moved the atoms again, without strain. Each method has its own lattice and elastic constants, and its cutoff's middle is 510 eV in HSE06, 570 eV in DD-r²SCAN and 570 eV in r²SCAN. DD-r²SCAN is a dielectric-dependent global hybrid on r²SCAN, whose 18.4% of exact exchange is the inverse of r²SCAN's optical permittivity. G₀W₀ gives only the slope of the host's gap, on r²SCAN's orbitals and lattice and among 6×6×2 k-points, and warned that its gap or screening isn't converged. Each relaxed cell was searched for lower electronic states, with an open shell's net spin held. A strained one starts from the unstrained structure and magnetic order, so another form may come lower under strain. Dipoles come from the stress less the perfect supercell's, averaged over the defect's own symmetry. Charged formation energies have Kumagai and Oba's correction, with r²SCAN's static permittivity and its slope in the strain. Their dipoles take the band edge's own slope, in place of the program's estimated offset.", "known_error": "Against measurements, and as a share of their mean size, HSE06 missed the volumes of 12 dopants in Si, Ge, GaAs and diamond by 20% on average, the pressure shifts of 16 levels in Si, Ge, GaAs and InP by 19%, and the traceless dipoles of 6 defects in Si and diamond by 26%, with every clear sign right. Most of those levels' shifts are largely the band's own. No other host was checked, and so no oxide or nitride.", "definitions": "Strain and stress are positive in tension. The conventional cell's a lies along x and its b in the plane of x and y, and tensors are listed as xx, yy, zz, yz, xz and xy. The elastic dipole is minus the formation energy's slope in the strain, with the atoms' chemical potentials fixed. The relaxation volume is that energy's slope in the pressure, where 1 Å³ is 6.24 meV/GPa. It's the crystal's change of volume at a fixed number of sites. An atom's listed neighbours are only its nearest, and may leave out bonds that are over about a tenth longer. A charged defect's values depend on where its electrons go, and have the Fermi level tied to the valence band's top unless they name the conduction band. Where a strain splits either edge, dipoles and slopes take its mean, while the series takes the highest valence state and the lowest conduction one. Under biaxial strain the crystal is a film on the named plane with a free face, and under uniaxial stress a bar along the named direction with free sides, both by linear elasticity. Slopes are for the printed orientation under each equivalent plane or direction. The series takes at each sign the one that lowers the energy most, as if the defect could turn. Each charge is oriented and turned by itself, so the difference of two charges' printed slopes needn't be a level's. The values hold only for the printed form and its copies under the host's symmetry. Any form on an unlike site or along an unlike bond (basal instead of along c, or the reverse) wasn't strained, though it can lie close in energy and have slopes of the other sign.", "notes": ["At the charge -2: In the search this pair lay above its separated parts at every Fermi level, so it isn't bound, and would last only while they can't move.", "By the search it can also take the charge +1, at which it wasn't strained."], "host_crystal": {"space_group": "P6_3mc", "a_b_c_Å": {"HSE06": [3.185, 3.185, 5.178], "DD-r²SCAN": [3.171, 3.171, 5.157], "r²SCAN": [3.184, 3.184, 5.184]}, "volume_per_atom_Å3": {"HSE06": 11.37, "DD-r²SCAN": 11.23, "r²SCAN": 11.38}, "bulk_modulus_GPa": {"HSE06": 199, "DD-r²SCAN": 209, "r²SCAN": 196}, "elastic_constants_in_HSE06_GPa": {"C11": 368, "C12": 134, "C13": 96, "C33": 402, "C44": 101, "C66": 117}, "band_gap_eV": {"HSE06": 3.22, "DD-r²SCAN": 3.81, "r²SCAN": 2.37}, "gap_under_pressure_meV_per_GPa": {"HSE06": 38.6, "DD-r²SCAN": 37.6, "r²SCAN": 35.7, "G₀W₀": 46.2}, "dipole_to_add_per_unit_charge_for_the_conduction_band_in_HSE06_eV": [5.9, 5.9, 11.2, 0.0, 0.0, 0.0]}, "states": [{"charge": -1, "net_spin_μB": 1, "structure_in_HSE06": {"point_group_within_0.04_Å": "m", "in_words": "One Ca has 4 N at 2.21 to 2.27 Å, 1 Zn at 3.09 Å and 2 Ga at 3.13 Å, and lies 0.19 Å from a site of Ga, which in the perfect crystal has 4 neighbours at a mean 1.95 Å. One Zn has 4 N at 2.00 to 2.03 Å, and lies on a site of Ga, which in the perfect crystal has 4 neighbours at a mean 1.95 Å. The host's other largest moves are N by 0.42 Å. The largest moments, in μB, are 0.67 on N.", "nearest_atoms_Å": ["Ca -0.77 0.44 1.26", "Zn 0.77 -0.44 -1.26", "N 2.42 0.53 -1.83", "N 0.75 -2.36 -1.83", "N -0.92 0.53 -1.76", "N 1.10 -0.64 0.73", "N -0.85 2.58 0.71", "N -2.65 -0.56 0.71", "N -0.83 0.48 3.53", "Ga -0.86 2.38 -1.19", "Ga -2.50 -0.45 -1.19"]}, "Bader_charges_and_volumes_in_HSE06": "Ca +1.47 e and 11.5 Å³; Zn +1.12 e and 10.3 Å³; the perfect host's Ga +1.69 e and 9.1 Å³; the perfect host's N -1.69 e and 13.7 Å³", "elastic_dipole_eV": {"HSE06": [16.8, 16.7, 13.8, -0.4, 0.7, -0.1], "DD-r²SCAN": [17.4, 17.3, 14.3, -0.3, 0.6, -0.1], "r²SCAN": [15.4, 15.5, 13.0, -0.4, 0.7, 0.0]}, "relaxation_volume_Å3": {"HSE06": 12.7, "DD-r²SCAN": 12.5, "r²SCAN": 11.9}, "relaxation_volume_with_the_Fermi_level_at_the_conduction_band_Å3": {"HSE06": 6.5, "DD-r²SCAN": 6.5, "r²SCAN": 6.2}, "slopes_of_the_formation_energy": {"meV_per_%_of_biaxial_strain": {"(0 0 1)": {"HSE06": -269, "DD-r²SCAN": -278, "r²SCAN": -247}}, "meV_per_%_of_strain_under_uniaxial_stress": {"[1 0 0], [0 1 0]": {"HSE06": -92, "DD-r²SCAN": -95, "r²SCAN": -83}, "[1 1 0]": {"HSE06": -91, "DD-r²SCAN": -92, "r²SCAN": -84}}}}, {"charge": -2, "net_spin_μB": 0, "structure_in_HSE06": {"point_group_within_0.1_Å": "m", "in_words": "One Ca has 4 N at 2.21 to 2.23 Å, 1 Ga at 3.19 Å and 1 Zn at 3.19 Å, and lies on a site of Ga, which in the perfect crystal has 4 neighbours at a mean 1.95 Å. One Zn has 4 N at 1.97 to 2.04 Å, and lies on a site of Ga, which in the perfect crystal has 4 neighbours at a mean 1.95 Å. The host's other largest moves are N by 0.32 Å.", "nearest_atoms_Å": ["Ca -0.78 0.45 -1.32", "Zn 0.78 -0.45 1.32", "N -0.88 0.51 0.89", "N 0.79 -0.46 3.36", "N 0.78 -2.37 0.62", "N 2.44 0.51 0.62", "N 1.04 -0.60 -2.04", "N -0.82 2.57 -2.02", "N -2.63 -0.58 -2.02", "Ga 0.83 -0.48 -3.91"]}, "Bader_charges_and_volumes_in_HSE06": "Ca +1.45 e and 11.5 Å³; Zn +1.11 e and 10.4 Å³", "elastic_dipole_eV": {"HSE06": [17.0, 16.8, 17.8, 0.6, -1.0, -0.2], "DD-r²SCAN": [17.6, 17.3, 18.3, 0.6, -1.0, -0.3], "r²SCAN": [15.8, 15.5, 17.1, 0.6, -1.0, -0.3]}, "relaxation_volume_Å3": {"HSE06": 13.8, "DD-r²SCAN": 13.6, "r²SCAN": 13.1}, "relaxation_volume_with_the_Fermi_level_at_the_conduction_band_Å3": {"HSE06": 1.5, "DD-r²SCAN": 1.5, "r²SCAN": 1.7}, "slopes_of_the_formation_energy": {"meV_per_%_of_biaxial_strain": {"(0 0 1)": {"HSE06": -252, "DD-r²SCAN": -260, "r²SCAN": -232}}, "meV_per_%_of_strain_under_uniaxial_stress": {"[1 0 0], [0 1 0]": {"HSE06": -88, "DD-r²SCAN": -89, "r²SCAN": -80}, "[1 1 0]": {"HSE06": -82, "DD-r²SCAN": -83, "r²SCAN": -74}}}}], "levels": [{"transition": "(-1/-2)", "notes": ["These charges' lowest forms are different centres, on unlike sites, along unlike axes or with their parts exchanged. So this level and its shifts hold only if the defect can move from one to the other."], "above_the_valence_band_eV": {"HSE06": 1.38, "DD-r²SCAN": 1.69, "r²SCAN": 0.99}, "growth_of_its_distance_from_the_valence_band_meV_per_GPa": {"HSE06": 7, "DD-r²SCAN": 7, "r²SCAN": 7}, "growth_of_its_distance_from_the_conduction_band_meV_per_GPa": {"HSE06": 32, "DD-r²SCAN": 31, "r²SCAN": 28}}], "agreement_of_the_methods": "Each of the defect's volumes and slopes has 3 methods. Of the 12 that aren't close to zero, they agree on every sign, and their range is a median 11% of the largest size. They agree on the order of the charges' volumes.", "series_in_HSE06": {"hydrostatic_pressure": {"volume_change_%": [-1.5, 0.0, 1.5], "pressure_GPa": [3.09, 0.0, -2.88], "band_gap_eV": [3.341, 3.225, 3.11], "charge_-1": {"change_in_formation_energy_meV": [238, 0, -236], "mean_distance_from_Ca_to_its_4_nearest_N_Å": [2.214, 2.226, 2.238], "mean_distance_from_Zn_to_its_4_nearest_N_Å": [1.998, 2.01, 2.022]}, "charge_-2": {"change_in_formation_energy_meV": [258, 0, -256], "mean_distance_from_Ca_to_its_4_nearest_N_Å": [2.211, 2.223, 2.234], "mean_distance_from_Zn_to_its_4_nearest_N_Å": [2.01, 2.022, 2.034]}, "(-1/-2)_between_different_centres_above_the_valence_band_eV": [1.398, 1.377, 1.357]}, "biaxial_strain_on_(0 0 1)": {"strain_%": [-2.0, -1.0, 0.0, 1.0, 2.0], "stress_GPa": [-9.77, -4.71, 0.0, 4.37, 8.4], "volume_change_per_unit_strain": 1.52, "band_gap_eV": [3.321, 3.282, 3.225, 3.094, 2.944], "rise_of_the_valence_top_beyond_its_mean_slope_meV": [15, 4, 0, 62, 137], "charge_-1": {"change_in_formation_energy_meV": [494, 258, 0, -337, -696], "mean_distance_from_Ca_to_its_4_nearest_N_Å": [2.197, 2.211, 2.226, 2.242, 2.258], "mean_distance_from_Zn_to_its_4_nearest_N_Å": [1.982, 1.996, 2.01, 2.024, 2.039]}, "charge_-2": {"change_in_formation_energy_meV": [451, 239, 0, -380, -793], "mean_distance_from_Ca_to_its_4_nearest_N_Å": [2.198, 2.21, 2.223, 2.236, 2.251], "mean_distance_from_Zn_to_its_4_nearest_N_Å": [1.995, 2.008, 2.022, 2.036, 2.05]}, "(-1/-2)_between_different_centres_above_the_valence_band_eV": [1.334, 1.358, 1.377, 1.334, 1.28]}, "uniaxial_stress_along_[1 0 0]_unless_another_is_named": {"strain_%": [-1.0, 0.0, 1.0], "stress_GPa": [-3.15, 0.0, 3.02], "volume_change_per_unit_strain": 0.52, "band_gap_eV": [3.206, 3.225, 3.166], "rise_of_the_valence_top_beyond_its_mean_slope_meV": [39, 0, 36], "charge_-1": {"direction": ["[1 1 0]", null, "[1 0 0]"], "change_in_formation_energy_meV": [47, 0, -132], "mean_distance_from_Ca_to_its_4_nearest_N_Å": [2.221, 2.226, 2.231], "mean_distance_from_Zn_to_its_4_nearest_N_Å": [2.005, 2.01, 2.014]}, "charge_-2": {"direction": ["[1 1 0]", null, "[1 0 0]"], "change_in_formation_energy_meV": [0, 0, -162], "mean_distance_from_Ca_to_its_4_nearest_N_Å": [2.219, 2.223, 2.227], "mean_distance_from_Zn_to_its_4_nearest_N_Å": [2.017, 2.022, 2.027]}, "(-1/-2)_between_different_centres_above_the_valence_band_eV": [1.33, 1.377, 1.348]}}, "run_times": ["HSE06 relaxation and search for lower states of the perfect supercell, in the DFT code (300 atoms): 44 s on one H100.", "HSE06 relaxation and search for lower states, in the DFT code, 2 runs (300 atoms): 48 to 50 s each on one H100.", "HSE06 relaxations and searches for lower states under strain of the perfect supercell, in the DFT code, 4 runs (300 atoms): 83 to 145 s each on one H200.", "HSE06 relaxations and searches for lower states under strain, in the DFT code, 2 runs (300 atoms): 325 to 363 s each on one H100.", "DD-r²SCAN relaxation and search for lower states of the perfect supercell, in the DFT code (300 atoms): 58 s on one H200.", "DD-r²SCAN relaxation and search for lower states, in the DFT code, 2 runs (300 atoms): 66 to 74 s each on one H100.", "r²SCAN relaxation and search for lower states of the perfect supercell, in the DFT code (300 atoms): 103 s on 32 vCPUs (AMD EPYC).", "r²SCAN relaxation and search for lower states, in the DFT code, 2 runs (300 atoms): 171 to 278 s each on 32 vCPUs (AMD EPYC 9755)."]}